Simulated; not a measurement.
{"series": "On Ir(111) with an adatom, one Ir atom takes one hfac after another", "what_changes": "their number", "about": "These values are gathered from the members' own records, and the series may have further members that aren't given here. A pair of members is compared in the methods that have both. The methods disagree on it if two put it in opposite orders, each by more than any stated margin, and it's otherwise too close to tell if one is within that margin. Signs are counted likewise. A percentage is null where the mean size is within the margin. Agreement between methods doesn't show that they're right.", "quantities": [{"quantity": "the energy to take up the last ligand from its acid, in eV", "methods_and_checks": ["A model of a step in thermal atomic layer etching. Materials and reagents are varied systematically, so this pair needn't be a known or workable etch. Each value is the energy of its equation's right side less the left, so a large positive one is a very unfavourable step. What isn't in square brackets is a gas. Each gas is the one written molecule, though some would condense or form dimers, as those of Al and Ga do strongly. Plane-wave PAW DFT, with no zero-point terms. Learned potentials proposed the structures, r²SCAN+rVV10 converged them, and any other method is a single point on those. RPBE has no dispersion term, so can put a state that dispersion binds, as it does a large adsorbed molecule, far too high. This sort of step hasn't been checked against measurements on surfaces."], "members": [{"member": "1", "note": "[surface] + Hhfac → [Ir with 1 hfac] + 0.5 H₂. hfac is hexafluoroacetylacetonate.", "r²SCAN+rVV10": -2.03, "rev-vdW-DF2": -1.72, "RPBE": -1.06}, {"member": "2", "note": "[Ir with 1 hfac] + Hhfac → [Ir with 2 hfac] + 0.5 H₂. A ligand's carbon atoms bond to the terrace. hfac is hexafluoroacetylacetonate.", "r²SCAN+rVV10": -2.28, "rev-vdW-DF2": -1.48, "RPBE": 1.85}, {"member": "3", "note": "[Ir with 2 hfac] + Hhfac → [Ir with 3 hfac] + 0.5 H₂. A ligand's carbon atoms bond to the terrace. hfac is hexafluoroacetylacetonate. Its own record lists a doubt.", "r²SCAN+rVV10": -0.87, "rev-vdW-DF2": -0.37}]}, {"quantity": "the energy for the atom to leave with its ligands, in eV", "methods_and_checks": ["A model of a step in thermal atomic layer etching. Materials and reagents are varied systematically, so this pair needn't be a known or workable etch. Each value is the energy of its equation's right side less the left, so a large positive one is a very unfavourable step. What isn't in square brackets is a gas. Each gas is the one written molecule, though some would condense or form dimers, as those of Al and Ga do strongly. Plane-wave PAW DFT, with no zero-point terms. Learned potentials proposed the structures, r²SCAN+rVV10 converged them, and any other method is a single point on those. RPBE has no dispersion term, so can put a state that dispersion binds, as it does a large adsorbed molecule, far too high. This sort of step hasn't been checked against measurements on surfaces."], "members": [{"member": "1", "note": "[Ir with 1 hfac] → [flat surface] + Ir(hfac).", "r²SCAN+rVV10": 5.53, "rev-vdW-DF2": 5.11, "RPBE": 4.08}, {"member": "2", "note": "[Ir with 2 hfac] → [flat surface] + Ir(hfac)₂. A ligand's carbon atoms bond to the terrace.", "r²SCAN+rVV10": 4.68, "rev-vdW-DF2": 3.74, "RPBE": -0.16}, {"member": "3", "note": "[Ir with 3 hfac] → [flat surface] + Ir(hfac)₃. A ligand's carbon atoms bond to the terrace. Its own record lists a doubt.", "r²SCAN+rVV10": 3.9, "rev-vdW-DF2": 2.58, "RPBE": -2.44}], "agreement": {"margin": 0.03, "all methods but RPBE": {"on_each_member's_sign": {"agree": 3, "disagree": 0}, "on_each_pair's_order": {"agree": 3, "disagree": 0}}, "all methods": {"on_each_member's_sign": {"agree": 1, "disagree": 2}, "on_each_pair's_order": {"agree": 3, "disagree": 0}}, "rev-vdW-DF2 against r²SCAN+rVV10": {"on_each_member's_sign": {"agree": 3, "disagree": 0}, "on_each_pair's_order": {"agree": 3, "disagree": 0}, "mean_difference": -0.893, "mean_absolute_difference_as_percent_of_the_mean_size": 19.0, "mean_absolute_difference_in_changes_between_members_as_percent_of_their_mean_size": 55.2}, "RPBE against r²SCAN+rVV10": {"on_each_member's_sign": {"agree": 1, "disagree": 2}, "on_each_pair's_order": {"agree": 3, "disagree": 0}, "mean_difference": -4.21, "mean_absolute_difference_as_percent_of_the_mean_size": 89.5, "mean_absolute_difference_in_changes_between_members_as_percent_of_their_mean_size": 300.0}}}, {"quantity": "the energy of the whole removal from this site, in eV", "methods_and_checks": ["A model of a step in thermal atomic layer etching. Materials and reagents are varied systematically, so this pair needn't be a known or workable etch. Each value is the energy of its equation's right side less the left, so a large positive one is a very unfavourable step. What isn't in square brackets is a gas. Each gas is the one written molecule, though some would condense or form dimers, as those of Al and Ga do strongly. Plane-wave PAW DFT, with no zero-point terms. Learned potentials proposed the structures, r²SCAN+rVV10 converged them, and any other method is a single point on those. RPBE has no dispersion term, so can put a state that dispersion binds, as it does a large adsorbed molecule, far too high. This sort of step hasn't been checked against measurements on surfaces."], "members": [{"member": "1", "note": "[surface] + Hhfac → [flat surface] + Ir(hfac) + 0.5 H₂.", "r²SCAN+rVV10": 3.5, "rev-vdW-DF2": 3.39, "RPBE": 3.01}, {"member": "2", "note": "[surface] + 2 Hhfac → [flat surface] + Ir(hfac)₂ + H₂.", "r²SCAN+rVV10": 0.37, "rev-vdW-DF2": 0.54, "RPBE": 0.64}, {"member": "3", "note": "[surface] + 3 Hhfac → [flat surface] + Ir(hfac)₃ + 1.5 H₂. Its own record lists a doubt.", "r²SCAN+rVV10": -1.28, "rev-vdW-DF2": -0.98, "RPBE": -0.2}], "agreement": {"margin": 0.03, "all methods but RPBE": {"on_each_member's_sign": {"agree": 3, "disagree": 0}, "on_each_pair's_order": {"agree": 3, "disagree": 0}}, "all methods": {"on_each_member's_sign": {"agree": 3, "disagree": 0}, "on_each_pair's_order": {"agree": 3, "disagree": 0}}, "rev-vdW-DF2 against r²SCAN+rVV10": {"on_each_member's_sign": {"agree": 3, "disagree": 0}, "on_each_pair's_order": {"agree": 3, "disagree": 0}, "mean_difference": 0.12, "mean_absolute_difference_as_percent_of_the_mean_size": 11.3, "mean_absolute_difference_in_changes_between_members_as_percent_of_their_mean_size": 8.6}, "RPBE against r²SCAN+rVV10": {"on_each_member's_sign": {"agree": 3, "disagree": 0}, "on_each_pair's_order": {"agree": 3, "disagree": 0}, "mean_difference": 0.287, "mean_absolute_difference_as_percent_of_the_mean_size": 35.7, "mean_absolute_difference_in_changes_between_members_as_percent_of_their_mean_size": 32.8}}}, {"quantity": "the energy of the whole removal from the bulk crystal, in eV", "methods_and_checks": ["A model of a step in thermal atomic layer etching. Materials and reagents are varied systematically, so this pair needn't be a known or workable etch. Each value is the energy of its equation's right side less the left, so a large positive one is a very unfavourable step. What isn't in square brackets is a gas. Each gas is the one written molecule, though some would condense or form dimers, as those of Al and Ga do strongly. Plane-wave PAW DFT, with no zero-point terms. Learned potentials proposed the structures, r²SCAN+rVV10 converged them, and any other method is a single point on those. RPBE has no dispersion term, so can put a state that dispersion binds, as it does a large adsorbed molecule, far too high. This sort of step hasn't been checked against measurements on surfaces."], "members": [{"member": "1", "note": "[Ir's share of the crystal] + Hhfac → Ir(hfac) + 0.5 H₂.", "r²SCAN+rVV10": 5.63, "rev-vdW-DF2": 5.37, "RPBE": 4.8}, {"member": "2", "note": "[Ir's share of the crystal] + 2 Hhfac → Ir(hfac)₂ + H₂.", "r²SCAN+rVV10": 2.51, "rev-vdW-DF2": 2.52, "RPBE": 2.43}, {"member": "3", "note": "[Ir's share of the crystal] + 3 Hhfac → Ir(hfac)₃ + 1.5 H₂. Its own record lists a doubt.", "r²SCAN+rVV10": 0.86, "rev-vdW-DF2": 1.0, "RPBE": 1.59}], "agreement": {"margin": 0.03, "all methods but RPBE": {"on_each_member's_sign": {"agree": 3, "disagree": 0}, "on_each_pair's_order": {"agree": 3, "disagree": 0}}, "all methods": {"on_each_member's_sign": {"agree": 3, "disagree": 0}, "on_each_pair's_order": {"agree": 3, "disagree": 0}}, "rev-vdW-DF2 against r²SCAN+rVV10": {"on_each_member's_sign": {"agree": 3, "disagree": 0}, "on_each_pair's_order": {"agree": 3, "disagree": 0}, "mean_difference": -0.0367, "mean_absolute_difference_as_percent_of_the_mean_size": 4.6, "mean_absolute_difference_in_changes_between_members_as_percent_of_their_mean_size": 8.4}, "RPBE against r²SCAN+rVV10": {"on_each_member's_sign": {"agree": 3, "disagree": 0}, "on_each_pair's_order": {"agree": 3, "disagree": 0}, "mean_difference": -0.06, "mean_absolute_difference_as_percent_of_the_mean_size": 18.2, "mean_absolute_difference_in_changes_between_members_as_percent_of_their_mean_size": 32.7}}}]}